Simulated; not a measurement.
{"material": "amorphous Si₆₄Al₂₈Sr₈ oxide", "family": "silicate, aluminate and oxynitride glasses", "design": {"Al": 28, "Mg": 0, "Sr": 8, "La": 0, "Y": 0, "Sc": 0, "Ta": 0, "Ti": 0, "nitrogen": 0}, "nominal_atomic_percent": {"Si": 23.02, "Al": 10.07, "Sr": 2.88, "O": 64.03}, "method": "One small cell of this glass, which a learned potential quenched from the melt. r²SCAN in the DFT code relaxed the atoms without spin, in a cell whose volume the potential had set, and HSE06 was run on the result. A gap lies between a cell's highest filled and lowest empty levels at Γ, so tail and defect states count. The formation energy is from the elements' crystals and O₂ and N₂ molecules, with no correction. The quench is many orders of magnitude faster than any real melt's, and the glass has no hydrogen or pores, so a deposited film may be denser or lighter. This composition may crystallise or unmix when it is really melted.", "check_against_measurements": "None of these values has been checked against measurements.", "atoms_in_the_cell": {"Al": 8, "O": 50, "Si": 18, "Sr": 2}, "shows_crystalline_order": false, "formation_energy_ev_per_atom": -3.018, "r2scan_gap_ev": 4.241, "hse06_gap_ev": 5.347, "relaxation": {"converged": true, "steps": 8, "energy_change_ev": -0.092, "largest_force_left_ev_per_angstrom": 0.027}, "structure_from_the_learned_potential": {"cubic_cell_side_angstrom": 10.395, "positions_angstrom": {"Al": [[3.911, 8.127, 3.993], [9.629, 5.733, 7.021], [2.47, 2.819, 8.823], [8.766, 5.275, 10.155], [4.81, 0.793, 4.297], [1.001, 0.561, 7.947], [6.676, 9.454, 6.159], [4.337, 0.494, 7.64]], "O": [[2.309, 4.576, 8.771], [6.137, 2.883, 0.471], [3.878, 6.648, 2.998], [2.71, 7.166, 9.191], [4.329, 9.315, 8.444], [4.871, 5.08, 4.976], [5.908, 5.894, 7.313], [0.877, 2.042, 9.071], [7.361, 5.119, 0.732], [1.077, 3.3, 4.923], [8.675, 6.969, 3.148], [7.51, 9.874, 9.576], [10.073, 8.677, 4.54], [3.304, 6.068, 6.834], [3.388, 1.836, 4.156], [2.276, 8.596, 4.215], [3.495, 8.833, 0.598], [5.066, 0.099, 5.975], [0.62, 7.742, 2.276], [8.584, 1.758, 8.915], [7.465, 8.765, 4.763], [6.088, 8.904, 1.219], [0.278, 1.432, 6.518], [4.777, 0.743, 0.894], [6.677, 7.319, 9.675], [2.84, 1.47, 7.657], [1.162, 2.355, 2.593], [9.935, 6.149, 0.739], [1.848, 9.708, 8.932], [9.688, 3.987, 6.83], [8.883, 6.608, 5.735], [9.644, 3.825, 10.007], [7.509, 0.387, 7.035], [9.991, 1.362, 0.751], [6.452, 1.445, 4.089], [2.876, 4.271, 3.256], [8.356, 5.901, 8.407], [4.836, 7.679, 5.424], [5.38, 1.563, 8.685], [0.824, 10.232, 2.671], [8.692, 2.626, 5.064], [8.617, 8.346, 0.924], [7.623, 3.317, 2.679], [9.872, 10.021, 8.236], [4.507, 9.676, 3.113], [3.55, 2.739, 10.173], [0.746, 6.338, 7.566], [5.333, 4.545, 2.379], [7.054, 8.207, 7.31], [9.032, 1.14, 3.069]], "Si": [[2.233, 6.024, 8.044], [7.892, 2.094, 3.712], [4.754, 6.236, 6.159], [7.23, 8.614, 0.124], [0.058, 1.187, 2.279], [2.177, 2.855, 3.784], [10.2, 2.791, 5.834], [6.977, 6.876, 8.135], [0.882, 8.845, 3.501], [8.711, 7.755, 4.612], [3.086, 8.805, 9.342], [4.955, 1.977, 10.229], [8.391, 0.17, 8.39], [4.282, 5.124, 3.442], [4.682, 9.638, 1.423], [9.488, 7.297, 1.787], [9.846, 2.274, 9.838], [6.63, 3.982, 1.57]], "Sr": [[2.118, 6.037, 1.053], [7.175, 2.854, 7.178]]}}, "structure_relaxed_by_dft": {"cubic_cell_side_angstrom": 10.395, "positions_angstrom": {"Al": [[3.913, 8.112, 3.96], [9.644, 5.753, 6.995], [2.452, 2.793, 8.813], [8.746, 5.282, 10.146], [4.832, 0.785, 4.298], [0.96, 0.518, 7.967], [6.713, 9.49, 6.161], [4.332, 0.481, 7.648]], "O": [[2.281, 4.558, 8.736], [6.127, 2.866, 0.469], [3.896, 6.618, 2.981], [2.712, 7.142, 9.214], [4.317, 9.305, 8.463], [4.859, 5.09, 4.995], [5.897, 5.951, 7.31], [0.861, 2.017, 9.08], [7.349, 5.096, 0.734], [1.116, 3.263, 4.966], [8.654, 7.004, 3.133], [7.451, 9.89, 9.561], [10.074, 8.701, 4.517], [3.296, 6.094, 6.844], [3.413, 1.824, 4.161], [2.279, 8.569, 4.169], [3.479, 8.826, 0.609], [5.082, 0.095, 5.978], [0.599, 7.762, 2.246], [8.576, 1.752, 8.945], [7.471, 8.801, 4.754], [6.075, 8.875, 1.215], [0.231, 1.421, 6.554], [4.765, 0.73, 0.862], [6.718, 7.316, 9.663], [2.826, 1.437, 7.659], [1.174, 2.371, 2.61], [9.903, 6.157, 0.74], [1.83, 9.688, 8.954], [9.717, 4.002, 6.827], [8.88, 6.631, 5.721], [9.638, 3.842, 9.981], [7.522, 0.423, 7.044], [9.964, 1.408, 0.787], [6.468, 1.445, 4.084], [2.894, 4.257, 3.281], [8.35, 5.893, 8.38], [4.82, 7.687, 5.403], [5.363, 1.578, 8.667], [0.875, 10.248, 2.652], [8.688, 2.647, 5.071], [8.617, 8.377, 0.901], [7.669, 3.268, 2.639], [9.837, 9.981, 8.26], [4.512, 9.67, 3.1], [3.538, 2.737, 10.166], [0.743, 6.376, 7.575], [5.362, 4.486, 2.424], [7.114, 8.242, 7.309], [9.079, 1.112, 3.134]], "Si": [[2.219, 6.022, 8.051], [7.921, 2.078, 3.719], [4.739, 6.264, 6.159], [7.223, 8.623, 0.115], [0.073, 1.2, 2.299], [2.194, 2.84, 3.806], [10.209, 2.781, 5.854], [6.998, 6.905, 8.113], [0.886, 8.856, 3.472], [8.712, 7.785, 4.601], [3.066, 8.793, 9.35], [4.945, 1.975, 10.212], [8.385, 0.166, 8.407], [4.3, 5.106, 3.453], [4.675, 9.632, 1.407], [9.466, 7.319, 1.775], [9.841, 2.288, 9.84], [6.642, 3.943, 1.573]], "Sr": [[2.087, 6.046, 1.057], [7.225, 2.866, 7.21]]}}, "run_times": ["a learned potential's quench at 7 K/ps in LAMMPS, 4 melts to a run, 4 runs (398 to 400 atoms): 2,669 to 2,791 s each on 4 vCPUs (AMD EPYC, Intel Xeon).", "a learned potential's quench of 6 small cells in LAMMPS (78 atoms): 177 s on 4 vCPUs (AMD EPYC).", "r²SCAN relaxation, 6 runs (78 to 81 atoms): 20 to 40 s each on 16 vCPUs (AMD EPYC).", "r²SCAN single point, 6 runs (78 to 81 atoms): 6 to 11 s each on 16 vCPUs (AMD EPYC, Intel Xeon).", "HSE06 single point, 6 runs (78 to 81 atoms): 12 to 30 s each on 16 vCPUs (AMD EPYC, Intel Xeon)."]}